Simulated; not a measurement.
{"material": "I4mm BaSrTi₂O₆(100) [perovskite (110)] on Pnma YScO₃(100)", "family": "junctions of semiconductors and insulators", "design": {"substrate": "YScO3", "film": "BaSrTi2O6", "fit": 1}, "method": "One abrupt interface between two stoichiometric slabs in vacuum, at 0 K, with the film strained to the substrate. Indices are on the axes of each space group's standard setting. Each crystal was relaxed beforehand in r²SCAN+rVV10 in VASP. The learned potential PET-MAD ranked its faces and endings, and with D3 chose the arrangement, and but for magnetic metals and some other magnets set the film's thinning and inner displacements and each slab's far face, which DFT holds as they are. r²SCAN+rVV10 in our DFT code (PAW, 480 eV, dipole correction) relaxed up to 6 Å on each side of the interface, and the same atoms of each slab alone, for up to three pairs of endings. The values are those of the pair with the highest work of separation less the cost of its two cuts, which is the potential's less what the bare slabs gain in DFT. Band edges are those of the unstrained bulk crystals in HSE06, plus any spin–orbit shift from r²SCAN in VASP, lined up by the atoms' potentials in each slab's middle, and followed to the interface along any field there.", "check_against_measurements": {"summary": "The valence offsets were compared with published measurements on 103 pairs, whatever face was measured, and the conduction offsets on 40, many of them derived from measured gaps. They were 0.91 and 0.93 eV off (root mean square). Half of the valence offsets were within 0.38 eV, but 19 missed by over 1 eV, and the worst by 3.9 eV. Sorted afterwards, those with a face that is said to be made neutral by a partly filled plane, or with a warning of a field, did no better than predicting no change, and those with a gap of over 6 eV were about 1.2 eV off. The work and the dipole are unchecked. About a fifth of the library was added after this comparison: most of its magnets, ordered alloys and semimetals, every crystal of over 24 atoms, and those with Pr, Nd or a noble gas.", "properties": {"valence offset": {"bar": "missed, with a mean error in a change of 0.92 eV, against a bar of 0.35 and 1.76 for predicting no change", "least_change_taken_as_resolved": "0.95 eV"}, "conduction offset": {"bar": "missed, with a mean error in a change of 0.70 eV, against a bar of 0.35 and 1.42 for predicting no change", "least_change_taken_as_resolved": "0.95 eV"}}}, "known_limit": "Our DFT code often warns that a k-mesh, which is shifted off Γ, lacks the crystal's symmetry. For 107 bulk crystals with that warning, the HSE06 gaps were within 0.1 eV of VASP's. Its effect on the slabs is untested.", "warnings": ["BaSrTi₂O₆ is a small ordered cell, which stands for a crystal whose mixed atoms are usually disordered. Its gap and band edges may differ from a random one's by a few tenths of an eV.", "Nothing tests how far the two crystals would react in time, or whether this interface could be grown. Other faces, endings or oxygen contents can give very different values."], "caution": "Some of these results are doubtful; see the notes after them.", "substrate": {"formula": "YScO3", "space_group": "Pnma", "lattice_lengths_A": [5.715, 7.888, 5.417], "face": "(100)", "cells_in_the_ending": 1, "outer_planes_before_relaxing": "O₂, YO at 0.8 Å, Sc₂ at 1.1 Å, YO at 1.4 Å", "on_the_relaxed_bare_face": "each element's outermost atom lies at a depth of 0.0 Å for O, 0.7 Å for Y and 0.9 Å for Sc", "hse06_gap_eV": 6.3, "r2scan_rvv10_gap_without_spin_orbit_coupling_eV": 5.03, "spin_orbit_coupling_included": true, "bare_ionisation_energy_eV": 7.09, "bare_electron_affinity_eV": 0.79}, "film": {"formula": "BaSrTi2O6", "space_group": "I4mm", "lattice_lengths_A": [5.577, 5.577, 7.928], "face": "(100)", "cells_in_the_ending": 1, "outer_planes_before_relaxing": "O₂, BaSrTi₂O₂ at 1.4 Å, O₄ at 2.8 Å (the cut goes through a plane of O₄, and leaves it partly filled, with O₂)", "on_the_relaxed_bare_face": "each element's outermost atom lies at a depth of 0.0 Å for O, 0.9 Å for Ba, 1.2 Å for Sr and 1.2 Å for Ti", "note": "The lattice lengths are the unstrained crystal's, and the bare levels the strained film's.", "hse06_gap_eV": 3.31, "r2scan_rvv10_gap_without_spin_orbit_coupling_eV": 2.23, "spin_orbit_coupling_included": true, "bare_ionisation_energy_eV": 7.08, "bare_electron_affinity_eV": 3.78}, "fit": "1 cell of BaSrTi₂O₆(100) on 1 of YScO₃(100), with [010] along [001], in 42.7 Å² and 140 atoms; the film is strained by −0.5% and −2.9% in the plane and +1.1% along its normal", "values": {"valence_offset_eV": 0.23, "conduction_offset_eV": -2.77, "work_of_separation_J_per_m2": 2.87, "shortest_distance_across_A": 1.9, "interface_dipole_eV": 0.22, "alignment": "straddling (type I), with the lower conduction edge in BaSrTi₂O₆ and the higher valence edge in BaSrTi₂O₆"}, "standard_errors": {}, "definitions": {"valence_offset_eV": "The film's valence edge less the substrate's.", "conduction_offset_eV": "The film's conduction edge less the substrate's.", "work_of_separation_J_per_m2": "The energy to part the interface into two relaxed slabs, with the film still strained.", "shortest_distance_across_A": "The shortest distance between an atom of the substrate and one of the film.", "interface_dipole_eV": "How far joining raises the film's levels against the substrate's, from where a common vacuum level puts them."}, "search": ["the learned potential PET-MAD, with D3's dispersion, relaxed 32 placings, and has a work of separation of 3.02 J/m² for this one", "YScO₃ ends, before relaxing and in one cell of its face, in O₂, YO at 0.8 Å, Sc₂ at 1.1 Å, YO at 1.4 Å", "BaSrTi₂O₆ ends, before relaxing and in one cell of its face, in O₂, BaSrTi₂O₂ at 1.4 Å, O₄ at 2.8 Å (the cut goes through a plane of O₄, and leaves it partly filled, with O₂)", "BaSrTi₂O₆'s indices are on its ordered cell's axes, and its (100) is the (110) face of its parent perovskite"], "other_endings": [], "bonding": "shortest distance across 1.90 Å (Ti–O, the film's atom first); contacts within 1.17 times their covalent radii and 0.7 Å of both atoms' shortest: Ti–O 4.7 per nm² at 1.90–1.98 Å, O–Sc 4.7 per nm² at 2.07–2.11 Å, O–Y 9.4 per nm² at 2.37–2.63 Å, Sr–O 2.3 per nm² at 2.44 Å, Ba–O 2.3 per nm² at 2.73 Å", "structure": {"cell_A": [[5.417, 0.0, 0.0], [0.0, 7.888, 0.0], [0.0, 0.0, 51.84]], "symbols": "O O Y O Sc Sc O Y O O O O Y O Sc Sc O Y O O O O Y O Sc Sc O Y O O O O Y O Sc Sc O Y O O O O Y O Sc Sc O Y O O O O Y O Sc Sc O Y O O O O Y O Sc Sc O Y O O O O Ba Sr Ti Ti O O O O O O Ba Sr Ti Ti O O O O O O Ba Sr Ti Ti O O O O O O Ba Sr Ti Ti O O O O O O Ba Sr Ti Ti O O O O O O Ba Sr Ti Ti O O O O O O Ba Sr Ti Ti O O O O", "substrate_atoms": 70, "positions_from_the_learned_potential_A": [[3.43, 3.81, 6.55], [3.43, 0.14, 6.55], [2.8, 5.92, 7.23], [0.57, 1.97, 7.0], [5.25, 0.12, 7.41], [5.25, 3.83, 7.41], [4.91, 5.92, 7.56], [2.65, 1.98, 7.56], [1.57, 4.49, 8.51], [1.57, 7.35, 8.51], [4.4, 3.44, 9.16], [4.4, 0.51, 9.16], [0.15, 5.92, 9.82], [1.99, 1.97, 9.83], [2.67, 0.02, 10.19], [2.67, 3.92, 10.19], [3.39, 5.92, 10.44], [5.3, 1.97, 10.58], [1.04, 4.48, 11.34], [1.05, 7.35, 11.34], [3.73, 3.41, 11.95], [3.73, 0.53, 11.95], [2.61, 5.92, 12.69], [0.7, 1.97, 12.73], [0.0, 0.0, 13.05], [0.0, 3.94, 13.05], [4.71, 5.92, 13.38], [2.81, 1.97, 13.42], [1.68, 4.48, 14.15], [1.68, 7.36, 14.15], [4.39, 3.41, 14.81], [4.39, 0.53, 14.81], [0.1, 5.92, 15.55], [2.01, 1.97, 15.58], [2.71, 0.0, 15.91], [2.71, 3.94, 15.91], [3.41, 5.92, 16.24], [5.31, 1.97, 16.27], [1.03, 4.48, 17.01], [1.03, 7.36, 17.01], [3.73, 3.41, 17.67], [3.73, 0.53, 17.67], [2.61, 5.92, 18.4], [0.7, 1.97, 18.44], [0.0, 0.0, 18.77], [0.0, 3.94, 18.77], [4.71, 5.92, 19.09], [2.81, 1.97, 19.13], [1.68, 4.48, 19.87], [1.68, 7.36, 19.87], [4.39, 3.41, 20.5], [4.39, 0.54, 20.5], [0.11, 5.92, 21.27], [2.01, 1.97, 21.29], [2.72, 7.88, 21.61], [2.72, 3.95, 21.61], [3.41, 5.92, 21.95], [5.3, 1.97, 21.98], [1.07, 4.48, 22.73], [1.07, 7.35, 22.73], [3.77, 3.38, 23.31], [3.77, 0.55, 23.31], [2.63, 5.92, 24.14], [0.66, 1.97, 24.19], [5.4, 7.86, 24.43], [5.41, 3.97, 24.42], [4.75, 5.92, 24.62], [2.8, 1.97, 24.8], [1.74, 4.27, 25.58], [4.23, 0.41, 26.07], [1.22, 3.81, 45.29], [4.27, 0.13, 45.28], [0.04, 5.92, 44.41], [0.03, 1.97, 44.1], [2.98, 0.01, 44.1], [2.51, 3.92, 44.1], [2.74, 5.93, 44.26], [2.77, 1.99, 44.09], [3.99, 7.81, 42.6], [1.23, 0.02, 42.91], [1.51, 4.02, 42.61], [4.26, 3.98, 42.89], [2.75, 1.95, 41.32], [2.76, 5.88, 41.32], [5.41, 3.91, 41.37], [0.09, 7.8, 41.37], [0.04, 2.01, 41.38], [0.06, 5.94, 41.34], [1.41, 3.96, 39.95], [4.11, 3.97, 39.95], [4.11, 0.02, 39.94], [1.4, 0.02, 39.94], [0.05, 5.89, 38.53], [0.05, 1.92, 38.53], [2.76, 7.82, 38.53], [2.76, 3.87, 38.53], [2.75, 5.95, 38.53], [2.76, 2.01, 38.53], [4.11, 0.02, 37.13], [1.4, 0.02, 37.13], [1.4, 3.96, 37.12], [4.11, 3.97, 37.12], [2.76, 1.94, 35.71], [2.76, 5.87, 35.71], [0.05, 3.87, 35.72], [0.05, 7.82, 35.72], [0.05, 2.01, 35.71], [0.05, 5.95, 35.71], [1.41, 3.96, 34.31], [4.11, 3.97, 34.31], [4.11, 0.02, 34.3], [1.4, 0.02, 34.3], [0.05, 5.89, 32.9], [0.05, 1.92, 32.9], [2.76, 7.82, 32.9], [2.76, 3.87, 32.9], [2.75, 5.95, 32.89], [2.76, 2.01, 32.9], [4.13, 0.02, 31.51], [1.41, 7.88, 31.47], [1.42, 3.98, 31.46], [4.12, 3.96, 31.5], [2.74, 1.95, 30.09], [2.76, 5.88, 30.07], [0.05, 3.91, 30.1], [0.04, 7.82, 30.09], [0.07, 2.0, 30.12], [0.01, 5.94, 30.07], [1.37, 3.99, 28.63], [4.06, 3.9, 28.72], [4.08, 0.07, 28.72], [1.38, 7.87, 28.61], [0.09, 5.9, 27.24], [0.03, 1.96, 27.52], [2.79, 7.82, 27.24], [2.8, 3.93, 27.23], [2.89, 5.93, 27.35], [2.44, 2.0, 27.13], [1.73, 7.58, 25.58], [4.25, 3.54, 26.08]], "relaxed_positions_A": [[3.43, 3.81, 6.55], [3.43, 0.14, 6.55], [2.8, 5.92, 7.23], [0.57, 1.97, 7.0], [5.25, 0.12, 7.41], [5.25, 3.83, 7.41], [4.91, 5.92, 7.56], [2.65, 1.98, 7.56], [1.57, 4.49, 8.51], [1.57, 7.35, 8.51], [4.4, 3.44, 9.16], [4.4, 0.51, 9.16], [0.15, 5.92, 9.82], [1.99, 1.97, 9.83], [2.67, 0.02, 10.19], [2.67, 3.92, 10.19], [3.39, 5.92, 10.44], [5.3, 1.97, 10.58], [1.04, 4.48, 11.34], [1.05, 7.35, 11.34], [3.73, 3.41, 11.95], [3.73, 0.53, 11.95], [2.61, 5.92, 12.69], [0.7, 1.97, 12.73], [0.0, 0.0, 13.05], [0.0, 3.94, 13.05], [4.71, 5.92, 13.38], [2.81, 1.97, 13.42], [1.68, 4.48, 14.15], [1.68, 7.36, 14.15], [4.39, 3.41, 14.81], [4.39, 0.53, 14.81], [0.1, 5.92, 15.55], [2.01, 1.97, 15.58], [2.71, 0.0, 15.91], [2.71, 3.94, 15.91], [3.41, 5.92, 16.24], [5.31, 1.97, 16.27], [1.03, 4.48, 17.01], [1.03, 7.36, 17.01], [3.73, 3.41, 17.67], [3.73, 0.53, 17.67], [2.61, 5.92, 18.4], [0.7, 1.97, 18.44], [0.0, 0.0, 18.77], [0.0, 3.94, 18.77], [4.71, 5.92, 19.09], [2.81, 1.97, 19.13], [1.68, 4.48, 19.87], [1.68, 7.36, 19.87], [4.4, 3.41, 20.51], [4.39, 0.53, 20.51], [0.11, 5.92, 21.27], [2.01, 1.97, 21.3], [2.72, 7.89, 21.61], [2.72, 3.95, 21.61], [3.41, 5.92, 21.96], [5.3, 1.97, 21.98], [1.07, 4.48, 22.73], [1.07, 7.35, 22.73], [3.77, 3.39, 23.32], [3.77, 0.55, 23.32], [2.62, 5.92, 24.13], [0.66, 1.97, 24.19], [5.4, 7.86, 24.43], [5.41, 3.97, 24.43], [4.75, 5.92, 24.62], [2.8, 1.97, 24.8], [1.74, 4.27, 25.59], [4.23, 0.41, 26.09], [1.22, 3.81, 45.29], [4.26, 0.13, 45.29], [0.04, 5.92, 44.41], [0.03, 1.97, 44.1], [2.98, 0.01, 44.1], [2.51, 3.92, 44.11], [2.74, 5.93, 44.26], [2.77, 1.99, 44.1], [3.99, 7.81, 42.61], [1.23, 0.02, 42.91], [1.51, 4.02, 42.62], [4.26, 3.98, 42.9], [2.74, 1.95, 41.32], [2.76, 5.88, 41.32], [5.41, 3.91, 41.37], [0.09, 7.8, 41.37], [0.04, 2.01, 41.39], [0.06, 5.94, 41.34], [1.4, 3.96, 39.95], [4.11, 3.97, 39.95], [4.11, 0.02, 39.95], [1.4, 0.02, 39.94], [0.05, 5.89, 38.54], [0.05, 1.93, 38.54], [2.76, 7.82, 38.54], [2.76, 3.87, 38.54], [2.75, 5.95, 38.54], [2.76, 2.01, 38.54], [4.11, 0.02, 37.13], [1.4, 0.02, 37.13], [1.4, 3.96, 37.13], [4.11, 3.97, 37.12], [2.76, 1.94, 35.72], [2.76, 5.87, 35.72], [0.05, 3.87, 35.72], [0.05, 7.82, 35.72], [0.05, 2.01, 35.72], [0.05, 5.95, 35.72], [1.4, 3.96, 34.31], [4.11, 3.97, 34.31], [4.11, 0.02, 34.31], [1.4, 0.02, 34.31], [0.05, 5.89, 32.9], [0.05, 1.93, 32.9], [2.76, 7.82, 32.9], [2.76, 3.87, 32.9], [2.75, 5.95, 32.9], [2.76, 2.01, 32.9], [4.13, 0.03, 31.52], [1.41, 7.89, 31.48], [1.42, 3.98, 31.48], [4.12, 3.96, 31.51], [2.74, 1.95, 30.09], [2.75, 5.88, 30.07], [0.04, 3.91, 30.1], [0.04, 7.83, 30.1], [0.06, 2.0, 30.13], [0.01, 5.94, 30.08], [1.37, 3.98, 28.64], [4.07, 3.91, 28.73], [4.08, 0.06, 28.74], [1.38, 7.87, 28.63], [0.09, 5.9, 27.24], [0.02, 1.96, 27.53], [2.79, 7.82, 27.24], [2.79, 3.94, 27.23], [2.89, 5.93, 27.36], [2.43, 2.0, 27.14], [1.73, 7.58, 25.59], [4.25, 3.54, 26.09]], "largest_force_eV_per_A": 0.035}, "notes_on_the_results": {"warnings": ["BaSrTi₂O₆'s bare levels, and so the dipole, are those of its partly filled plane, and may be far from a real surface's. So may the line-up, where the crystals hardly bond.", "The joined cell has rearranged, moving an atom of O in YScO₃ by 2.8 Å, and another search could end elsewhere."]}, "run_times": ["structure search with the learned potential PET-MAD and D3 (140 atoms): 324 s on 16 vCPUs (AMD EPYC).", "r²SCAN+rVV10 potentials and edges of a bulk crystal in our DFT code, 2 runs (10 to 20 atoms): 10 to 13 s each on 16 vCPUs (AMD EPYC).", "HSE06 band edges of a bulk crystal in our DFT code (20 atoms): 14 s on 60 vCPUs (AMD EPYC).", "HSE06 band edges of a bulk crystal in our DFT code (10 atoms): 11 s on 16 vCPUs (AMD EPYC).", "r²SCAN+rVV10 relaxation of a slab in our DFT code, 3 runs (70 to 140 atoms): 46 to 298 s each on 16 vCPUs (AMD EPYC).", "r²SCAN+rVV10 single point of a slab in our DFT code, 3 runs (70 to 140 atoms): 33 to 478 s each on 16 vCPUs (AMD EPYC)."]}